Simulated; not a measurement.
{"formula": "Ti6RuSi2", "space_group": "P-62m", "property": "magnetic ground state among collinear orders", "method": {"name": "r²SCAN", "program": "dft", "known_error": "On metals with no moment on V to Ni or in an f shell in our tests, it told rightly whether a magnet has a net moment or is an antiferromagnet in 4 of 7, gave moments to 7 of 18 that have no magnetic order, and made weak magnets' moments several times too large. Its competing phases and elements may have used any of our builds. Put on one zero, their energies agreed within 0.13 meV per atom in nine of ten, but about one magnetic run in fifty ended in another state."}, "notes": ["The moments are spins alone, and a site's is that within a sphere whose radius is about 0.4 of its atom's shortest bond.", "A label such as Ti1 counts that element's sites, in the structure's order."], "caution": "Some of these results are doubtful; see the notes after them.", "structure": {"cell": {"a": 7.25, "c": 3.097}, "sites": [["Ti", "3f", 0.4054, 0, 0], ["Ti", "3g", 0.7321, 0, 0.5], ["Ru", "1a", 0, 0, 0], ["Si", "2d", "1/3", "2/3", 0.5]], "relaxed_in": "r²SCAN", "starting_structure": "a guess, made by putting other elements into a structure that a learned potential had relaxed, and scaling its cell"}, "values": {"magnetic_order": "antiferromagnetic", "kind_of_order_is_decided_in_this_method": false, "net_moment_μB_per_formula_unit": 0.0, "site_moments_μB": {"Ti1": [0.38, -0.38, 0.25, -0.25]}, "list_of_orders": [{"order": "the ground state's order (spins opposed in all of the Ti1–Ti1 pairs at 3.10 Å)", "energy_meV_per_magnetic_atom": -3.2}, {"order": "no moments", "energy_meV_per_magnetic_atom": 0}]}, "ground_state": {"method": "r²SCAN", "program": "dft", "energy_above_hull_meV_per_atom": 109}, "notes_on_the_results": {"notes": ["By their coarse meshes of k-points, the list's energies can be several meV off.", "The magnetic order is undecided, since the lowest states are too close to rank with confidence. The values are for one of them. Spins are opposed in all of the Ti1–Ti1 pairs at 3.10 Å and in 2/3 at 3.81 Å. DFT often gives a metal weak moments that the real one lacks, so this one's may not be real.", "This is the lowest state found from 11 collinear starts. The list's distances and energies, per magnetic atom, are from rougher runs with fewer k-points, on the structure relaxed from parallel spins. With the full k-points, and relaxed only where that promised a gain, this state lies 2.8 meV per magnetic atom below the state without moments. Relaxing this order promised next to no gain, so its structure is the one to which the parallel start relaxed. The atoms that count as magnetic here are half of the Ti."]}}